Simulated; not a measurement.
{"series": "Adsorption of Hacac on β-Si₃N₄(0001)", "what_changes": "how the surface is ended", "about": "These values are gathered from the members' own records, and the series may have further members that aren't given here. A pair of members is compared in the methods that have both. The methods disagree on it if two put it in opposite orders, each by more than any stated margin, and it's otherwise too close to tell if one is within that margin. Signs are counted likewise. A percentage is null where the mean size is within the margin. Agreement between methods doesn't show that they're right.", "quantities": [{"quantity": "adsorption energy, in eV", "methods_and_checks": ["Plane-wave PAW DFT, with one adsorbate in a periodic slab's cell. A learned potential proposed the poses, r²SCAN+rVV10 relaxed the best, and the other functionals took its lowest structure, which they relaxed again on metals and left as it was elsewhere, so another form may be lower in them. Each value is for the lowest structure found in which the adsorbate stays whole, counted from the clean slab and the free adsorbate, and is negative for binding. A member that reacted in every start, or in effect in its lowest structure, is missing. Reactions weren't searched for and no barrier was calculated, so a member with no remark on a lower product may be only metastable too. Members can also differ in their cell, as each one's coverage shows, and unlike surfaces in their slab's thickness and in how fully they're ended."], "members": [{"member": "bare β-Si₃N₄(0001)", "note": "0.7 per nm²; O bonded to the surface's Si at 1.70 Å; counted from a metastable form of the clean slab; the search also met a lower product of a reaction, at -7.42 eV in r²SCAN+rVV10; its class is unchecked against measurements", "r²SCAN+rVV10": -3.88, "rev-vdW-DF2": -3.5, "RPBE-D3": -3.12, "HSE06-D3": -4.08, "ωB97M-V": -4.12}, {"member": "β-Si₃N₄(0001) with 6.0 Cl and 6.0 NH per nm²", "note": "0.7 per nm²; no bond to the surface; its class is unchecked against measurements", "r²SCAN+rVV10": -0.42, "rev-vdW-DF2": -0.37, "RPBE-D3": -0.37, "HSE06-D3": -0.44, "ωB97M-V": -0.46}, {"member": "β-Si₃N₄(0001) with 6.0 F and 6.0 NH per nm²", "note": "0.7 per nm²; no bond to the surface; its class is unchecked against measurements", "r²SCAN+rVV10": -0.62, "rev-vdW-DF2": -0.49, "RPBE-D3": -0.53, "HSE06-D3": -0.58, "ωB97M-V": -0.66}, {"member": "β-Si₃N₄(0001) with 6.0 Si–H and 6.0 NH per nm²", "note": "0.7 per nm²; hydrogen-bonded; its class is unchecked against measurements", "r²SCAN+rVV10": -0.57, "rev-vdW-DF2": -0.52, "RPBE-D3": -0.57, "HSE06-D3": -0.64, "ωB97M-V": -0.63}, {"member": "β-Si₃N₄(0001) with 6.0 NH₂ and 6.0 NH per nm²", "note": "0.7 per nm²; no bond to the surface; the search also met a lower product of a reaction, at -0.57 eV in r²SCAN+rVV10; its class is unchecked against measurements", "r²SCAN+rVV10": -0.54, "rev-vdW-DF2": -0.46, "RPBE-D3": -0.54, "HSE06-D3": -0.54, "ωB97M-V": -0.57}, {"member": "β-Si₃N₄(0001) with 6.0 OH and 6.0 NH per nm²", "note": "0.7 per nm²; hydrogen-bonded; counted from a metastable form of the clean slab; its class is unchecked against measurements", "r²SCAN+rVV10": -0.8, "rev-vdW-DF2": -0.71, "RPBE-D3": -0.67, "HSE06-D3": -0.79, "ωB97M-V": -0.81}], "agreement": {"margin": 0.05, "all methods": {"on_each_member's_sign": {"agree": 6, "disagree": 0}, "on_each_pair's_order": {"agree": 12, "disagree": 0, "too_close_to_tell": 3}}, "rev-vdW-DF2 against r²SCAN+rVV10": {"on_each_member's_sign": {"agree": 6, "disagree": 0}, "on_each_pair's_order": {"agree": 12, "disagree": 0, "too_close_to_tell": 3}, "mean_difference": 0.13, "mean_absolute_difference_as_percent_of_the_mean_size": 11.4, "mean_absolute_difference_in_changes_between_members_as_percent_of_their_mean_size": 10.5}, "RPBE-D3 against r²SCAN+rVV10": {"on_each_member's_sign": {"agree": 6, "disagree": 0}, "on_each_pair's_order": {"agree": 12, "disagree": 0, "too_close_to_tell": 3}, "mean_difference": 0.172, "mean_absolute_difference_as_percent_of_the_mean_size": 15.1, "mean_absolute_difference_in_changes_between_members_as_percent_of_their_mean_size": 23.3}, "HSE06-D3 against r²SCAN+rVV10": {"on_each_member's_sign": {"agree": 6, "disagree": 0}, "on_each_pair's_order": {"agree": 12, "disagree": 0, "too_close_to_tell": 3}, "mean_difference": -0.04, "mean_absolute_difference_as_percent_of_the_mean_size": 5.0, "mean_absolute_difference_in_changes_between_members_as_percent_of_their_mean_size": 8.1}, "ωB97M-V against r²SCAN+rVV10": {"on_each_member's_sign": {"agree": 6, "disagree": 0}, "on_each_pair's_order": {"agree": 13, "disagree": 0, "too_close_to_tell": 2}, "mean_difference": -0.07, "mean_absolute_difference_as_percent_of_the_mean_size": 6.1, "mean_absolute_difference_in_changes_between_members_as_percent_of_their_mean_size": 6.8}}}]}